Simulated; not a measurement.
{"formula": "SrPt2O4", "space_group": "P-1", "property": "magnetic ground state among collinear orders", "method": {"name": "r²SCAN", "program": "dft", "known_error": "On oxides and halides that come out as metals without a U in our tests, it told rightly whether a magnet has a net moment or is an antiferromagnet in 25 of 44, and gave moments to 32 of 38 that have no magnetic order. Its competing phases and elements may have used one too. Put on one zero, their energies agreed within 0.13 meV per atom in nine of ten, but about one magnetic run in fifty ended in another state."}, "notes": ["The moments are spins alone, and a site's is that within a sphere whose radius is about 0.4 of its atom's shortest bond.", "A label such as Pt3 counts that element's sites, in the structure's order.", "The values with spin–orbit coupling rest on a further run, with no atom moved and the spins started along c. All the others leave it out.", "Without a U, r²SCAN can turn an insulating oxide or halide with moments into a metal.", "r²SCAN can give a metal moments that are too large, or that the real one lacks, and can choose the wrong order."], "caution": "Some of these results are doubtful; see the notes after them.", "structure": {"cell": {"a": 5.606, "b": 6.19, "c": 6.697, "alpha": 116.61, "beta": 95.93, "gamma": 109.68}, "sites": [["Sr", "2i", 0.3682, 0.7453, 0.6406], ["Pt", "1a", 0, 0, 0], ["Pt", "1b", 0, 0, 0.5], ["Pt", "1c", 0, 0.5, 0], ["Pt", "1e", 0.5, 0.5, 0], ["O", "2i", 0.037, 0.3727, 0.229], ["O", "2i", 0.138, 0.8983, 0.2226], ["O", "2i", 0.3525, 0.3144, 0.6553], ["O", "2i", 0.367, 0.1511, 0.9802]], "relaxed_in": "r²SCAN", "starting_structure": "a guess, made by putting other elements into another crystal's structure, and relaxing or resizing it with learned potentials"}, "values": {"magnetic_order": "antiferromagnetic", "kind_of_order_is_decided_in_this_method": false, "net_moment_μB_per_formula_unit": 0.0, "site_moments_μB": {"Pt3": [0.04, -0.04], "Pt4": [0.2, -0.2], "O3": [0.07, -0.07], "O4": [0.04, -0.04]}, "with_spin_orbit": {"sizes_of_spin_moments_μB": {"Pt": 0.02}}, "without_it_on_the_same_k_points": {"sizes_of_spin_moments_μB": {"Pt": {"from": 0.0, "to": 0.17}}}, "list_of_orders": [{"order": "the ground state's order (spins opposed in none of the Pt4–Pt4 pairs at 5.62 Å, all at 6.19 Å and none at 6.70 Å)", "energy_meV_per_magnetic_atom": -3.8}, {"order": "spins opposed in all of the Pt4–Pt4 pairs at 5.62 Å, none at 6.19 Å and none at 6.70 Å", "energy_meV_per_magnetic_atom": -3.3}, {"order": "spins opposed in all of the Pt4–Pt4 pairs at 5.62 Å, all at 6.19 Å and all at 6.70 Å", "energy_meV_per_magnetic_atom": -0.7}, {"order": "parallel spins", "energy_meV_per_magnetic_atom": 0}]}, "ground_state": {"method": "r²SCAN", "program": "dft", "energy_above_hull_meV_per_atom": 0}, "notes_on_the_results": {"notes": ["By their coarse meshes of k-points, the list's energies can be several meV off.", "The magnetic order is undecided, since the lowest states are too close to rank with confidence. One of them has a net moment of 0.4 μB per formula unit, and the values are for another. Spins are parallel out to 5.61 Å, and opposed in all of the Pt4–Pt4 pairs at 6.19 Å and in none at 6.70 Å. The spins form alternating (010) layers, 5.0 Å apart.", "This is the lowest state found from 13 collinear starts. The list's distances and energies, per magnetic atom, are from rougher runs with fewer k-points, on the structure relaxed from parallel spins. With the two compared states relaxed and with the full k-points, this state lies 2.2 meV per magnetic atom below parallel spins. The list leaves out further states, from +1.5 up. The atoms that count as magnetic here are 1/4 of the Pt.", "Spin–orbit coupling takes the ground state's density of states at the Fermi level from 0.20 to 0.26 per eV per atom.", "The moments vanish in a run with spin–orbit coupling, so the magnetic order that is given may exist only without it."]}}